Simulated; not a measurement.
{"material": "F-43m GaSb(111)A on Pnma BaBr₂(001)", "family": "junctions of semiconductors and insulators", "design": {"substrate": "BaBr2", "film": "GaSb", "fit": 1}, "method": "One abrupt interface between two stoichiometric slabs in vacuum, at 0 K, with the film strained to the substrate. Indices are on the axes of each space group's standard setting. Each crystal was relaxed beforehand in r²SCAN+rVV10 in VASP. The learned potential PET-MAD ranked its faces and endings, and with D3 chose the arrangement, and but for magnetic metals and some other magnets set the film's thinning and inner displacements and each slab's far face, which DFT holds as they are. r²SCAN+rVV10 in our DFT code (PAW, 480 eV, dipole correction) relaxed up to 6 Å on each side of the interface, and the same atoms of each slab alone, for up to three pairs of endings. The values are those of the pair with the highest work of separation less the cost of its two cuts, which is the potential's less what the bare slabs gain in DFT. Band edges are those of the unstrained bulk crystals in HSE06, plus any spin–orbit shift from r²SCAN in VASP, lined up by the atoms' potentials in each slab's middle, and followed to the interface along any field there.", "check_against_measurements": {"summary": "The valence offsets were compared with published measurements on 103 pairs, whatever face was measured, and the conduction offsets on 40, many of them derived from measured gaps. They were 0.91 and 0.93 eV off (root mean square). Half of the valence offsets were within 0.38 eV, but 19 missed by over 1 eV, and the worst by 3.9 eV. Sorted afterwards, those with a face that is said to be made neutral by a partly filled plane, or with a warning of a field, did no better than predicting no change, and those with a gap of over 6 eV were about 1.2 eV off. The work and the dipole are unchecked. About a fifth of the library was added after this comparison: most of its magnets, ordered alloys and semimetals, every crystal of over 24 atoms, and those with Pr, Nd or a noble gas.", "properties": {"valence offset": {"bar": "missed, with a mean error in a change of 0.92 eV, against a bar of 0.35 and 1.76 for predicting no change", "least_change_taken_as_resolved": "0.95 eV"}, "conduction offset": {"bar": "missed, with a mean error in a change of 0.70 eV, against a bar of 0.35 and 1.42 for predicting no change", "least_change_taken_as_resolved": "0.95 eV"}}}, "known_limit": "Our DFT code often warns that a k-mesh, which is shifted off Γ, lacks the crystal's symmetry. For 107 bulk crystals with that warning, the HSE06 gaps were within 0.1 eV of VASP's. Its effect on the slabs is untested.", "warnings": ["Nothing tests how far the two crystals would react in time, or whether this interface could be grown. Other faces, endings or oxygen contents can give very different values."], "caution": "Some of these results are doubtful; see the notes after them.", "substrate": {"formula": "BaBr2", "space_group": "Pnma", "lattice_lengths_A": [8.241, 4.939, 9.924], "face": "(001)", "cells_in_the_ending": 1, "outer_planes_before_relaxing": "Br, Ba at 0.5 Å, Br at 1.0 Å, Br at 2.4 Å", "on_the_relaxed_bare_face": "each element's outermost atom lies at a depth of 0.0 Å for Br and 0.8 Å for Ba", "hse06_gap_eV": 5.19, "r2scan_rvv10_gap_without_spin_orbit_coupling_eV": 4.68, "spin_orbit_coupling_included": true, "bare_ionisation_energy_eV": 6.63, "bare_electron_affinity_eV": 1.44}, "film": {"formula": "GaSb", "space_group": "F-43m", "lattice_lengths_A": [6.11, 6.11, 6.11], "face": "(111)A", "cells_in_the_ending": 4, "outer_planes_before_relaxing": "Ga₃, Sb₄ at 0.9 Å", "on_the_relaxed_bare_face": "each element's outermost atom lies at a depth of 0.0 Å for Ga and 0.0 Å for Sb", "note": "The lattice lengths are the unstrained crystal's, and the bare levels the strained film's.", "hse06_gap_eV": 0.61, "r2scan_rvv10_gap_without_spin_orbit_coupling_eV": 0.49, "spin_orbit_coupling_included": true, "bare_ionisation_energy_eV": 4.06, "bare_electron_affinity_eV": 3.44}, "fit": "8 cells of GaSb(111)A on 3 of BaBr₂(001), with [10-1] along [100], in 122.1 Å² and 184 atoms; the film is strained by −1.0% and −4.6% in the plane and +1.5% along its normal", "values": {"valence_offset_eV": 3.18, "conduction_offset_eV": -1.4, "work_of_separation_J_per_m2": 0.36, "shortest_distance_across_A": 2.68, "interface_dipole_eV": 0.61, "alignment": "straddling (type I), with the lower conduction edge in GaSb and the higher valence edge in GaSb"}, "standard_errors": {}, "definitions": {"valence_offset_eV": "The film's valence edge less the substrate's.", "conduction_offset_eV": "The film's conduction edge less the substrate's.", "work_of_separation_J_per_m2": "The energy to part the interface into two relaxed slabs, with the film still strained.", "shortest_distance_across_A": "The shortest distance between an atom of the substrate and one of the film.", "interface_dipole_eV": "How far joining raises the film's levels against the substrate's, from where a common vacuum level puts them."}, "search": ["the learned potential PET-MAD, with D3's dispersion, relaxed 32 placings of 2 pairs of endings, and has a work of separation of 0.39 J/m² for this one", "BaBr₂ ends, before relaxing and in one cell of its face, in Br, Ba at 0.5 Å, Br at 1.0 Å, Br at 2.4 Å", "GaSb(111)A is made neutral by a partly filled outer plane, and ends, before relaxing and in 4 cells of its face, in Ga₃, Sb₄ at 0.9 Å"], "other_endings": ["in the same DFT with GaSb ending in Sb, Ga₄ at 2.6 Å, which ranks 0.21 J/m² behind: valence offset +2.29 eV, conduction offset −2.28 eV, dipole +0.22 eV and work of separation 0.27 J/m², with a bare ionisation energy of 4.55 eV for GaSb and Ga–Br nearest across (its joined cell's furthest atom, of Sb, moved 2.59 Å; less sure, for next to no gap in the joined cell, states deep in a bare slab's gap, a rearranged joined cell and a rearranged bare slab)"], "bonding": "shortest distance across 2.68 Å (Ga–Br, the film's atom first); contacts within 1.17 times their covalent radii and 0.7 Å of both atoms' shortest: Ga–Br 1.6 per nm² at 2.68–2.83 Å, Sb–Ba 4.1 per nm² at 3.61–4.05 Å, Ga–Ba 0.8 per nm² at 3.83 Å", "structure": {"cell_A": [[0.0, 8.241, 0.0], [-14.818, 0.0, 0.0], [0.0, 0.0, 57.6]], "symbols": "Br Ba Br Br Ba Br Br Ba Br Br Ba Br Br Ba Br Br Ba Br Br Ba Br Br Ba Br Br Ba Br Br Ba Br Br Ba Br Br Ba Br Br Ba Br Br Ba Br Br Ba Br Br Ba Br Br Ba Br Br Ba Br Br Ba Br Br Ba Br Br Ba Br Br Ba Br Br Ba Br Br Ba Br Ga Sb Sb Sb Sb Ga Ga Ga Ga Sb Sb Sb Sb Ga Ga Ga Ga Sb Sb Sb Sb Ga Ga Ga Ga Sb Sb Sb Sb Ga Ga Ga Ga Sb Sb Sb Sb Ga Ga Ga Ga Sb Sb Sb Sb Ga Ga Ga Ga Sb Sb Sb Sb Ga Ga Ga Ga Sb Sb Sb Sb Ga Ga Ga Ga Sb Sb Sb Sb Ga Ga Ga Ga Sb Sb Sb Sb Ga Ga Ga Ga Sb Sb Sb Sb Ga Ga Ga Ga Sb Sb Sb Sb Ga Ga Ga Ga Sb Sb Sb Sb Ga Ga Ga Ga Sb Sb Sb Sb Ga Ga Ga", "substrate_atoms": 72, "positions_from_the_learned_potential_A": [[-6.18, 8.11, 6.8], [-8.65, 6.22, 7.56], [-8.65, 2.95, 7.57], [-6.18, 5.21, 9.26], [-6.19, 2.0, 9.54], [-8.65, 8.0, 10.23], [-8.64, 3.89, 11.78], [-6.17, 6.17, 12.3], [-6.17, 1.19, 12.78], [-8.64, 7.06, 14.17], [-8.64, 2.07, 14.65], [-6.17, 4.35, 15.17], [-6.17, 0.23, 16.74], [-8.64, 6.19, 17.26], [-8.64, 2.94, 17.74], [-6.17, 5.31, 19.13], [-6.17, 2.05, 19.61], [-8.64, 8.01, 20.13], [-8.68, 3.83, 21.63], [-6.22, 6.1, 22.22], [-6.22, 1.04, 22.61], [-8.62, 7.06, 24.23], [-8.66, 2.0, 24.35], [-6.1, 3.91, 24.86], [-1.24, 8.11, 6.8], [-3.71, 6.22, 7.56], [-3.71, 2.95, 7.57], [-1.24, 5.21, 9.26], [-1.25, 2.0, 9.54], [-3.71, 8.0, 10.23], [-3.7, 3.89, 11.78], [-1.23, 6.17, 12.3], [-1.23, 1.19, 12.78], [-3.7, 7.06, 14.17], [-3.7, 2.07, 14.65], [-1.23, 4.35, 15.17], [-1.23, 0.23, 16.74], [-3.7, 6.19, 17.26], [-3.7, 2.94, 17.74], [-1.23, 5.31, 19.13], [-1.23, 2.05, 19.61], [-3.7, 8.01, 20.13], [-3.69, 3.81, 21.58], [-1.28, 6.28, 22.18], [-0.95, 1.19, 22.78], [-3.76, 7.02, 24.1], [-3.68, 1.94, 24.23], [-1.58, 4.29, 24.86], [-11.12, 8.11, 6.8], [-13.59, 6.22, 7.56], [-13.59, 2.95, 7.57], [-11.12, 5.21, 9.26], [-11.13, 2.0, 9.54], [-13.59, 8.0, 10.23], [-13.58, 3.89, 11.78], [-11.11, 6.17, 12.3], [-11.11, 1.19, 12.78], [-13.58, 7.06, 14.17], [-13.58, 2.07, 14.65], [-11.11, 4.35, 15.17], [-11.11, 0.23, 16.74], [-13.58, 6.19, 17.26], [-13.58, 2.94, 17.74], [-11.11, 5.31, 19.13], [-11.11, 2.05, 19.61], [-13.58, 8.01, 20.13], [-13.58, 4.14, 21.91], [-11.07, 6.3, 22.2], [-11.36, 1.22, 22.82], [-13.61, 7.12, 24.72], [-13.58, 2.53, 24.83], [-10.84, 4.36, 24.88], [-13.75, 2.76, 50.8], [-0.17, 0.71, 49.38], [-3.9, 2.75, 49.8], [-0.17, 4.79, 49.38], [-3.96, 6.87, 49.36], [-6.36, 6.88, 48.16], [-2.7, 4.68, 48.58], [-6.18, 2.75, 48.57], [-2.7, 0.81, 48.58], [-6.32, 6.87, 45.64], [-2.62, 4.81, 45.86], [-6.32, 2.75, 45.85], [-2.62, 0.69, 45.86], [-5.05, 0.69, 44.87], [-1.35, 6.87, 44.87], [-5.05, 4.81, 44.87], [-1.35, 2.75, 44.87], [-5.08, 0.69, 42.22], [-1.38, 6.87, 42.22], [-5.08, 4.81, 42.22], [-1.38, 2.75, 42.22], [-3.82, 2.75, 41.28], [-0.11, 0.69, 41.28], [-3.82, 6.87, 41.28], [-0.11, 4.81, 41.28], [-3.85, 2.75, 38.64], [-0.14, 0.69, 38.64], [-3.85, 6.87, 38.64], [-0.14, 4.81, 38.64], [-2.58, 4.81, 37.7], [-6.29, 6.87, 37.7], [-2.58, 0.69, 37.7], [-6.29, 2.75, 37.7], [-2.61, 4.81, 35.06], [-6.31, 6.87, 35.06], [-2.61, 0.69, 35.06], [-6.31, 2.75, 35.06], [-1.35, 6.87, 34.12], [-5.05, 0.69, 34.12], [-1.35, 2.75, 34.12], [-5.05, 4.81, 34.12], [-1.35, 6.87, 31.45], [-5.02, 0.63, 31.47], [-1.33, 2.8, 31.51], [-5.1, 4.81, 31.5], [-0.1, 0.72, 30.53], [-3.78, 2.75, 30.63], [-0.01, 4.84, 30.54], [-3.78, 6.8, 30.43], [-0.03, 1.02, 27.88], [-3.74, 2.73, 27.96], [-14.54, 4.56, 27.96], [-4.1, 6.66, 27.76], [-2.23, 4.85, 27.46], [-13.78, 6.96, 27.29], [-2.52, 0.4, 27.8], [-6.34, 6.88, 50.8], [-7.58, 4.84, 49.38], [-11.31, 6.87, 49.8], [-7.58, 0.67, 49.38], [-11.37, 2.75, 49.36], [-13.77, 2.76, 48.16], [-10.11, 0.56, 48.58], [-13.59, 6.87, 48.57], [-10.11, 4.94, 48.58], [-13.73, 2.75, 45.64], [-10.03, 0.69, 45.86], [-13.73, 6.87, 45.85], [-10.03, 4.81, 45.86], [-12.46, 4.81, 44.87], [-8.76, 2.75, 44.87], [-12.46, 0.69, 44.87], [-8.76, 6.87, 44.87], [-12.49, 4.81, 42.22], [-8.78, 2.75, 42.22], [-12.49, 0.69, 42.22], [-8.78, 6.87, 42.22], [-11.23, 6.87, 41.28], [-7.52, 4.81, 41.28], [-11.23, 2.75, 41.28], [-7.52, 0.69, 41.28], [-11.25, 6.87, 38.64], [-7.55, 4.81, 38.64], [-11.25, 2.75, 38.64], [-7.55, 0.69, 38.64], [-9.99, 0.69, 37.7], [-13.7, 2.75, 37.7], [-9.99, 4.81, 37.7], [-13.7, 6.87, 37.7], [-10.02, 0.69, 35.06], [-13.72, 2.75, 35.06], [-10.02, 4.81, 35.06], [-13.72, 6.87, 35.06], [-8.76, 2.75, 34.12], [-12.46, 4.81, 34.12], [-8.76, 6.87, 34.12], [-12.46, 0.69, 34.12], [-8.73, 2.75, 31.46], [-12.41, 4.78, 31.53], [-8.73, 6.94, 31.5], [-12.49, 0.66, 31.52], [-7.54, 4.86, 30.51], [-11.18, 6.86, 30.61], [-7.43, 0.72, 30.42], [-11.19, 2.68, 30.58], [-7.47, 5.26, 27.91], [-11.21, 6.87, 27.98], [-7.16, 0.46, 27.71], [-11.48, 2.58, 27.95], [-9.72, 0.72, 27.82], [-6.36, 2.97, 27.54], [-9.98, 4.62, 27.51]], "relaxed_positions_A": [[-6.18, 8.11, 6.8], [-8.65, 6.22, 7.56], [-8.65, 2.95, 7.57], [-6.18, 5.21, 9.26], [-6.19, 2.0, 9.54], [-8.65, 8.0, 10.23], [-8.64, 3.89, 11.78], [-6.17, 6.17, 12.3], [-6.17, 1.19, 12.78], [-8.64, 7.06, 14.17], [-8.64, 2.07, 14.65], [-6.17, 4.35, 15.17], [-6.17, 0.23, 16.74], [-8.64, 6.19, 17.26], [-8.64, 2.94, 17.74], [-6.17, 5.31, 19.13], [-6.17, 2.05, 19.61], [-8.64, 8.01, 20.13], [-8.69, 3.84, 21.61], [-6.22, 6.11, 22.25], [-6.24, 1.06, 22.61], [-8.64, 7.08, 24.24], [-8.66, 2.06, 24.39], [-6.1, 3.98, 24.78], [-1.24, 8.11, 6.8], [-3.71, 6.22, 7.56], [-3.71, 2.95, 7.57], [-1.24, 5.21, 9.26], [-1.25, 2.0, 9.54], [-3.71, 8.0, 10.23], [-3.7, 3.89, 11.78], [-1.23, 6.17, 12.3], [-1.23, 1.19, 12.78], [-3.7, 7.06, 14.17], [-3.7, 2.07, 14.65], [-1.23, 4.35, 15.17], [-1.23, 0.23, 16.74], [-3.7, 6.19, 17.26], [-3.7, 2.94, 17.74], [-1.23, 5.31, 19.13], [-1.23, 2.05, 19.61], [-3.7, 8.01, 20.13], [-3.69, 3.82, 21.54], [-1.24, 6.26, 22.22], [-0.99, 1.19, 22.75], [-3.73, 7.04, 24.09], [-3.7, 1.97, 24.24], [-1.55, 4.26, 24.82], [-11.12, 8.11, 6.8], [-13.59, 6.22, 7.56], [-13.59, 2.95, 7.57], [-11.12, 5.21, 9.26], [-11.13, 2.0, 9.54], [-13.59, 8.0, 10.23], [-13.58, 3.89, 11.78], [-11.11, 6.17, 12.3], [-11.11, 1.19, 12.78], [-13.58, 7.06, 14.17], [-13.58, 2.07, 14.65], [-11.11, 4.35, 15.17], [-11.11, 0.23, 16.74], [-13.58, 6.19, 17.26], [-13.58, 2.94, 17.74], [-11.11, 5.31, 19.13], [-11.11, 2.05, 19.61], [-13.58, 8.01, 20.13], [-13.58, 4.09, 21.83], [-11.09, 6.29, 22.24], [-11.32, 1.21, 22.79], [-13.62, 7.11, 24.67], [-13.58, 2.46, 24.8], [-10.9, 4.35, 24.84], [-13.75, 2.72, 50.79], [-0.17, 0.68, 49.37], [-3.9, 2.72, 49.79], [-0.17, 4.76, 49.37], [-3.95, 6.83, 49.35], [-6.35, 6.84, 48.15], [-2.7, 4.65, 48.57], [-6.18, 2.72, 48.56], [-2.7, 0.78, 48.57], [-6.32, 6.84, 45.63], [-2.61, 4.78, 45.85], [-6.31, 2.72, 45.84], [-2.61, 0.66, 45.85], [-5.05, 0.65, 44.86], [-1.34, 6.84, 44.86], [-5.05, 4.78, 44.86], [-1.34, 2.71, 44.86], [-5.07, 0.66, 42.21], [-1.37, 6.84, 42.21], [-5.07, 4.78, 42.21], [-1.37, 2.72, 42.21], [-3.81, 2.71, 41.27], [-0.11, 0.65, 41.27], [-3.81, 6.84, 41.27], [-0.11, 4.78, 41.27], [-3.84, 2.72, 38.63], [-0.14, 0.66, 38.63], [-3.84, 6.84, 38.63], [-0.14, 4.78, 38.63], [-2.58, 4.78, 37.69], [-6.28, 6.84, 37.69], [-2.58, 0.65, 37.69], [-6.28, 2.71, 37.69], [-2.6, 4.78, 35.05], [-6.31, 6.84, 35.05], [-2.6, 0.66, 35.05], [-6.31, 2.72, 35.05], [-1.34, 6.84, 34.11], [-5.05, 0.65, 34.11], [-1.34, 2.71, 34.11], [-5.05, 4.78, 34.11], [-1.32, 6.83, 31.44], [-5.0, 0.6, 31.46], [-1.31, 2.77, 31.49], [-5.09, 4.8, 31.48], [-0.1, 0.7, 30.51], [-3.78, 2.73, 30.63], [0.01, 4.8, 30.51], [-3.75, 6.78, 30.43], [-0.03, 0.99, 27.84], [-3.77, 2.72, 27.94], [-14.52, 4.44, 27.91], [-4.09, 6.63, 27.76], [-2.22, 4.84, 27.51], [-13.83, 6.89, 27.33], [-2.54, 0.4, 27.79], [-6.34, 6.84, 50.79], [-7.57, 4.8, 49.37], [-11.3, 6.84, 49.79], [-7.58, 0.64, 49.37], [-11.36, 2.71, 49.35], [-13.76, 2.72, 48.15], [-10.11, 0.53, 48.57], [-13.59, 6.84, 48.56], [-10.11, 4.9, 48.57], [-13.73, 2.72, 45.63], [-10.02, 0.65, 45.85], [-13.72, 6.84, 45.84], [-10.02, 4.78, 45.85], [-12.45, 4.78, 44.86], [-8.75, 2.71, 44.86], [-12.45, 0.65, 44.86], [-8.75, 6.84, 44.86], [-12.48, 4.78, 42.21], [-8.78, 2.72, 42.21], [-12.48, 0.66, 42.21], [-8.78, 6.84, 42.21], [-11.22, 6.84, 41.27], [-7.52, 4.78, 41.27], [-11.22, 2.71, 41.27], [-7.52, 0.65, 41.27], [-11.25, 6.84, 38.63], [-7.54, 4.78, 38.63], [-11.25, 2.72, 38.63], [-7.54, 0.66, 38.63], [-9.99, 0.65, 37.69], [-13.69, 2.71, 37.69], [-9.99, 4.78, 37.69], [-13.69, 6.84, 37.69], [-10.01, 0.66, 35.05], [-13.72, 2.72, 35.05], [-10.01, 4.78, 35.05], [-13.72, 6.84, 35.05], [-8.75, 2.71, 34.11], [-12.45, 4.78, 34.11], [-8.75, 6.84, 34.11], [-12.45, 0.65, 34.11], [-8.71, 2.72, 31.45], [-12.4, 4.74, 31.51], [-8.74, 6.9, 31.49], [-12.49, 0.63, 31.5], [-7.54, 4.83, 30.48], [-11.19, 6.83, 30.58], [-7.41, 0.67, 30.44], [-11.17, 2.64, 30.57], [-7.44, 5.27, 27.85], [-11.24, 6.84, 27.93], [-7.13, 0.34, 27.73], [-11.44, 2.53, 27.91], [-9.69, 0.66, 27.81], [-6.42, 2.9, 27.67], [-9.95, 4.61, 27.58]], "largest_force_eV_per_A": 0.068}, "notes_on_the_results": {"warnings": ["Alone, the slab of GaSb has states deep in its gap, as a face that isn't fully reconstructed does. Its bare levels, the dipole and the work may therefore be far from a real surface's, and so may the line-up where the crystals hardly bond."]}, "run_times": ["structure search with the learned potential PET-MAD and D3 (184 atoms): 351 s on 16 vCPUs (AMD EPYC).", "r²SCAN+rVV10 potentials and edges of a bulk crystal in our DFT code, 2 runs (2 to 12 atoms): 4 to 6 s each on 16 vCPUs (AMD EPYC).", "HSE06 band edges of a bulk crystal in our DFT code, 2 runs (2 to 12 atoms): 8 to 11 s each on 16 vCPUs (AMD EPYC, Intel Xeon).", "r²SCAN+rVV10 relaxation of a slab in our DFT code, 5 runs (72 to 184 atoms): 73 to 1,132 s each on 16 vCPUs (Intel Xeon).", "r²SCAN+rVV10 single point of a slab in our DFT code, 2 runs (184 atoms): 352 to 375 s each on 60 vCPUs (Intel Xeon).", "r²SCAN+rVV10 single point of a slab in our DFT code, 3 runs (72 to 112 atoms): 106 to 333 s each on 16 vCPUs (Intel Xeon)."]}